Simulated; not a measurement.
{"material": "Fm-3m ScN(100) on I4₁/amd ScVO₄(110)", "family": "junctions of semiconductors and insulators", "design": {"substrate": "ScVO4", "film": "ScN", "fit": 1}, "method": "One abrupt interface between two stoichiometric slabs in vacuum, at 0 K, with the film strained to the substrate. Indices are on the axes of each space group's standard setting. Each crystal was relaxed beforehand in r²SCAN+rVV10 in VASP. The learned potential PET-MAD ranked its faces and endings, and with D3 chose the arrangement, and but for magnetic metals and some other magnets set the film's thinning and inner displacements and each slab's far face, which DFT holds as they are. r²SCAN+rVV10 in our DFT code (PAW, 480 eV, dipole correction) relaxed up to 6 Å on each side of the interface, and the same atoms of each slab alone, for up to three pairs of endings. The values are those of the pair with the highest work of separation less the cost of its two cuts, which is the potential's less what the bare slabs gain in DFT. Band edges are those of the unstrained bulk crystals in HSE06, plus any spin–orbit shift from r²SCAN in VASP, lined up by the atoms' potentials in each slab's middle, and followed to the interface along any field there.", "check_against_measurements": {"summary": "The valence offsets were compared with published measurements on 103 pairs, whatever face was measured, and the conduction offsets on 40, many of them derived from measured gaps. They were 0.91 and 0.93 eV off (root mean square). Half of the valence offsets were within 0.38 eV, but 19 missed by over 1 eV, and the worst by 3.9 eV. Sorted afterwards, those with a face that is said to be made neutral by a partly filled plane, or with a warning of a field, did no better than predicting no change, and those with a gap of over 6 eV were about 1.2 eV off. The work and the dipole are unchecked. About a fifth of the library was added after this comparison: most of its magnets, ordered alloys and semimetals, every crystal of over 24 atoms, and those with Pr, Nd or a noble gas.", "properties": {"valence offset": {"bar": "missed, with a mean error in a change of 0.92 eV, against a bar of 0.35 and 1.76 for predicting no change", "least_change_taken_as_resolved": "0.95 eV"}, "conduction offset": {"bar": "missed, with a mean error in a change of 0.70 eV, against a bar of 0.35 and 1.42 for predicting no change", "least_change_taken_as_resolved": "0.95 eV"}}}, "known_limit": "Our DFT code often warns that a k-mesh, which is shifted off Γ, lacks the crystal's symmetry. For 107 bulk crystals with that warning, the HSE06 gaps were within 0.1 eV of VASP's. Its effect on the slabs is untested.", "warnings": ["Nothing tests how far the two crystals would react in time, or whether this interface could be grown. Other faces, endings or oxygen contents can give very different values."], "caution": "Some of these results are doubtful; see the notes after them.", "substrate": {"formula": "ScVO4", "space_group": "I4_1/amd", "lattice_lengths_A": [6.775, 6.775, 6.118], "face": "(110)", "cells_in_the_ending": 1, "outer_planes_before_relaxing": "O₂, ScV at 0.9 Å, O₂ at 1.9 Å, O₂ at 2.4 Å", "on_the_relaxed_bare_face": "each element's outermost atom lies at a depth of 0.0 Å for O, 0.9 Å for V and 1.1 Å for Sc", "hse06_gap_eV": 4.14, "r2scan_rvv10_gap_without_spin_orbit_coupling_eV": 2.99, "spin_orbit_coupling_included": false, "bare_ionisation_energy_eV": 8.87, "bare_electron_affinity_eV": 4.73}, "film": {"formula": "ScN", "space_group": "Fm-3m", "lattice_lengths_A": [4.503, 4.503, 4.503], "face": "(100)", "cells_in_the_ending": 1, "outer_planes_before_relaxing": "ScN, ScN at 2.3 Å", "on_the_relaxed_bare_face": "each element's outermost atom lies at a depth of 0.0 Å for N and 0.0 Å for Sc", "note": "The lattice lengths are the unstrained crystal's, and the bare levels the strained film's.", "hse06_gap_eV": 0.92, "r2scan_rvv10_gap_without_spin_orbit_coupling_eV": 0.32, "spin_orbit_coupling_included": false, "bare_ionisation_energy_eV": 4.01, "bare_electron_affinity_eV": 3.09}, "fit": "6 cells of ScN(100) on 2 of ScVO₄(110), with [011] along [001], in 58.6 Å² and 216 atoms; the film is strained by +0.3% and −3.9% in the plane and +1.0% along its normal", "values": {"valence_offset_eV": 3.73, "conduction_offset_eV": 0.52, "work_of_separation_J_per_m2": 1.12, "shortest_distance_across_A": 1.75, "interface_dipole_eV": -1.12, "alignment": "staggered (type II), with the lower conduction edge in ScVO₄ and the higher valence edge in ScN"}, "standard_errors": {"valence_offset_eV": 0.2, "conduction_offset_eV": 0.2, "interface_dipole_eV": 0.2}, "definitions": {"valence_offset_eV": "The film's valence edge less the substrate's.", "conduction_offset_eV": "The film's conduction edge less the substrate's.", "work_of_separation_J_per_m2": "The energy to part the interface into two relaxed slabs, with the film still strained.", "shortest_distance_across_A": "The shortest distance between an atom of the substrate and one of the film.", "interface_dipole_eV": "How far joining raises the film's levels against the substrate's, from where a common vacuum level puts them.", "standard_errors": "Rough allowances for tied endings, a field in a slab, charge in r²SCAN's bands or a semimetal's gap on the k-mesh. They aren't statistical, and leave out the method's own error."}, "search": ["the learned potential PET-MAD, with D3's dispersion, relaxed 32 placings, and has a work of separation of 1.47 J/m² for this one", "ScVO₄ ends, before relaxing and in one cell of its face, in O₂, ScV at 0.9 Å, O₂ at 1.9 Å, O₂ at 2.4 Å", "ScN ends, before relaxing and in one cell of its face, in ScN, ScN at 2.3 Å"], "other_endings": [], "bonding": "shortest distance across 1.75 Å (N–V, the film's atom first); contacts within 1.17 times their covalent radii and 0.7 Å of both atoms' shortest: N–V 1.7 per nm² at 1.75 Å, Sc–O 10.2 per nm² at 2.08–2.20 Å, N–Sc 1.7 per nm² at 2.37 Å", "structure": {"cell_A": [[3.292, 5.156, 0.0], [-8.075, 5.156, 0.0], [0.0, 0.0, 56.0]], "symbols": "O O Sc V O O O O Sc V O O O O Sc V O O O O Sc V O O O O Sc V O O O O Sc V O O O O Sc V O O O O Sc V O O O O Sc V O O O O Sc V O O O O Sc V O O O O Sc V O O O O Sc V O O O O Sc V O O O O Sc V O O O O Sc V O O Sc N Sc N Sc N Sc N Sc N Sc N Sc N Sc N Sc N Sc N Sc N Sc N Sc N Sc N Sc N Sc N Sc N Sc N Sc N Sc N Sc N Sc N Sc N Sc N Sc N Sc N Sc N Sc N Sc N Sc N Sc N Sc N Sc N Sc N Sc N Sc N Sc N Sc N Sc N Sc N Sc N Sc N Sc N Sc N Sc N Sc N Sc N Sc N Sc N Sc N Sc N Sc N Sc N Sc N Sc N Sc N Sc N Sc N Sc N Sc N", "substrate_atoms": 96, "positions_from_the_learned_potential_A": [[-3.72, 6.26, 7.55], [-1.03, 4.06, 7.55], [-5.23, 5.17, 8.64], [-1.19, 2.58, 8.39], [-5.0, 7.44, 9.35], [0.21, 2.88, 9.37], [-6.68, 5.58, 10.01], [1.9, 4.74, 10.01], [-6.43, 7.74, 10.86], [-2.39, 5.16, 10.91], [-0.19, 1.4, 11.84], [-4.58, 8.91, 11.83], [0.64, 3.74, 12.37], [-5.42, 6.57, 12.37], [-3.59, 7.73, 13.29], [-5.23, 5.16, 13.29], [-0.92, 4.73, 14.22], [-3.87, 5.58, 14.22], [-5.06, 8.16, 14.76], [0.28, 2.15, 14.76], [-2.39, 5.16, 15.69], [1.65, 2.58, 15.69], [1.45, 4.0, 16.62], [-6.24, 6.32, 16.62], [-3.4, 6.32, 17.16], [-1.39, 4.0, 17.16], [0.45, 5.16, 18.09], [-3.59, 7.73, 18.09], [-4.96, 7.31, 19.01], [0.17, 3.0, 19.01], [-6.71, 5.58, 19.56], [1.92, 4.73, 19.56], [1.65, 2.58, 20.48], [-2.39, 5.16, 20.48], [-0.16, 1.44, 21.42], [-4.62, 8.88, 21.42], [0.59, 3.9, 21.92], [-5.39, 6.48, 21.98], [-1.21, 2.57, 22.77], [-5.12, 5.12, 22.96], [-1.12, 4.66, 23.75], [-3.71, 5.62, 23.78], [-5.04, 7.92, 24.35], [0.34, 2.53, 24.16], [-4.84, 10.03, 25.02], [1.57, 2.49, 25.25], [1.78, 3.94, 26.16], [-6.97, 6.19, 26.09], [-1.33, 1.1, 7.55], [-3.43, 9.22, 7.55], [0.45, 5.17, 8.64], [-3.58, 7.74, 8.39], [-2.61, 2.28, 9.35], [-2.18, 8.03, 9.37], [-1.0, 5.58, 10.01], [-3.78, 4.74, 10.01], [-4.04, 2.58, 10.86], [-8.07, 5.16, 10.91], [-2.58, 6.55, 11.84], [-2.19, 3.75, 11.83], [-5.05, 3.74, 12.37], [0.27, 6.57, 12.37], [-1.2, 2.58, 13.29], [0.45, 5.16, 13.29], [-6.6, 4.73, 14.22], [1.82, 5.58, 14.22], [-2.67, 3.0, 14.76], [-2.11, 7.31, 14.76], [3.29, 5.16, 15.69], [-0.75, 7.73, 15.69], [-4.23, 4.0, 16.62], [-0.55, 6.32, 16.62], [-1.0, 1.16, 17.16], [-3.78, 9.15, 17.16], [-5.23, 5.16, 18.09], [-1.2, 2.58, 18.09], [-2.56, 2.15, 19.01], [-2.22, 8.16, 19.01], [-1.02, 5.58, 19.56], [-3.76, 4.73, 19.56], [-0.75, 7.73, 20.48], [3.29, 5.16, 20.48], [-2.57, 6.58, 21.41], [-2.22, 3.71, 21.37], [-4.94, 3.68, 22.06], [0.17, 6.65, 22.16], [-3.63, 7.71, 22.78], [0.32, 5.17, 23.0], [-6.54, 4.58, 23.8], [1.79, 5.66, 23.87], [-2.38, 3.02, 26.0], [-2.65, 7.24, 26.01], [-2.5, 5.12, 25.66], [-0.87, 7.7, 26.34], [-4.47, 4.35, 26.08], [-0.56, 5.9, 26.09], [-0.89, 7.69, 48.43], [-3.06, 7.27, 48.45], [-3.06, 7.27, 46.23], [-0.89, 7.7, 46.25], [-0.89, 7.69, 44.0], [-3.06, 7.26, 44.0], [-3.06, 7.26, 41.73], [-0.89, 7.69, 41.73], [-0.89, 7.69, 39.45], [-3.06, 7.26, 39.45], [-3.06, 7.26, 37.18], [-0.89, 7.69, 37.18], [-0.89, 7.69, 34.9], [-3.06, 7.26, 34.9], [-3.06, 7.26, 32.65], [-0.89, 7.7, 32.66], [-0.89, 7.7, 30.42], [-3.04, 7.27, 30.41], [-3.19, 7.3, 28.09], [-0.89, 7.7, 28.1], [1.8, 5.98, 48.43], [-0.37, 5.55, 48.45], [-0.37, 5.55, 46.23], [1.8, 5.98, 46.25], [1.8, 5.98, 44.0], [-0.37, 5.55, 44.0], [-0.37, 5.55, 41.73], [1.8, 5.98, 41.73], [1.8, 5.98, 39.45], [-0.37, 5.55, 39.45], [-0.37, 5.55, 37.18], [1.8, 5.98, 37.18], [1.8, 5.98, 34.9], [-0.37, 5.55, 34.9], [-0.38, 5.55, 32.66], [1.8, 5.98, 32.69], [1.79, 5.99, 30.43], [-0.38, 5.56, 30.42], [-0.28, 5.44, 28.1], [1.84, 5.97, 28.3], [-3.58, 9.41, 48.43], [2.32, 3.83, 48.45], [2.32, 3.83, 46.23], [-3.58, 9.41, 46.25], [-3.58, 9.41, 44.0], [2.32, 3.83, 44.0], [2.32, 3.83, 41.73], [-3.58, 9.41, 41.73], [-3.58, 9.41, 39.45], [2.32, 3.83, 39.45], [2.32, 3.83, 37.18], [-3.58, 9.41, 37.18], [-3.58, 9.41, 34.9], [2.32, 3.83, 34.9], [2.32, 3.83, 32.67], [-3.58, 9.41, 32.69], [-3.57, 9.41, 30.43], [2.32, 3.83, 30.47], [2.31, 3.84, 28.26], [-3.63, 9.41, 28.28], [-2.54, 5.12, 48.43], [-4.71, 4.69, 48.45], [-4.71, 4.69, 46.23], [-2.54, 5.12, 46.25], [-2.54, 5.12, 44.0], [-4.71, 4.69, 44.0], [-4.71, 4.69, 41.73], [-2.54, 5.12, 41.73], [-2.54, 5.12, 39.45], [-4.71, 4.69, 39.45], [-4.71, 4.69, 37.18], [-2.54, 5.12, 37.18], [-2.54, 5.12, 34.9], [-4.71, 4.69, 34.9], [-4.7, 4.69, 32.65], [-2.54, 5.12, 32.68], [-2.54, 5.12, 30.32], [-4.7, 4.68, 30.41], [-4.79, 4.8, 28.09], [-2.53, 5.12, 28.13], [0.15, 3.4, 48.43], [-2.01, 2.97, 48.45], [-2.01, 2.97, 46.23], [0.15, 3.4, 46.25], [0.15, 3.4, 44.0], [-2.02, 2.97, 44.0], [-2.02, 2.97, 41.73], [0.15, 3.4, 41.73], [0.15, 3.4, 39.45], [-2.02, 2.97, 39.45], [-2.02, 2.97, 37.18], [0.15, 3.4, 37.18], [0.15, 3.4, 34.9], [-2.02, 2.97, 34.9], [-2.02, 2.98, 32.66], [0.15, 3.4, 32.69], [0.15, 3.4, 30.45], [-2.04, 2.97, 30.42], [-1.88, 2.93, 28.1], [0.14, 3.37, 28.32], [-5.23, 6.83, 48.43], [0.68, 1.25, 48.45], [0.68, 1.25, 46.23], [-5.23, 6.84, 46.25], [-5.23, 6.84, 44.0], [0.68, 1.25, 44.0], [0.68, 1.25, 41.73], [-5.23, 6.84, 41.73], [-5.23, 6.84, 39.45], [0.68, 1.25, 39.45], [0.68, 1.25, 37.18], [-5.23, 6.84, 37.18], [-5.23, 6.84, 34.9], [0.68, 1.25, 34.9], [0.68, 1.24, 32.67], [-5.22, 6.83, 32.69], [-5.22, 6.83, 30.44], [0.69, 1.25, 30.47], [0.67, 1.24, 28.22], [-5.23, 6.86, 28.29]], "relaxed_positions_A": [[-3.72, 6.26, 7.55], [-1.03, 4.06, 7.55], [-5.23, 5.17, 8.64], [-1.19, 2.58, 8.39], [-5.0, 7.44, 9.35], [0.21, 2.88, 9.37], [-6.68, 5.58, 10.01], [1.9, 4.74, 10.01], [-6.43, 7.74, 10.86], [-2.39, 5.16, 10.91], [-0.19, 1.4, 11.84], [-4.58, 8.91, 11.83], [0.64, 3.74, 12.37], [-5.42, 6.57, 12.37], [-3.59, 7.73, 13.29], [-5.23, 5.16, 13.29], [-0.92, 4.73, 14.22], [-3.87, 5.58, 14.22], [-5.06, 8.16, 14.76], [0.28, 2.15, 14.76], [-2.39, 5.16, 15.69], [1.65, 2.58, 15.69], [1.45, 4.0, 16.62], [-6.24, 6.32, 16.62], [-3.4, 6.32, 17.16], [-1.39, 4.0, 17.16], [0.45, 5.16, 18.09], [-3.59, 7.73, 18.09], [-4.96, 7.31, 19.01], [0.17, 3.0, 19.01], [-6.71, 5.58, 19.56], [1.92, 4.73, 19.56], [1.65, 2.58, 20.48], [-2.39, 5.16, 20.48], [-0.17, 1.45, 21.39], [-4.61, 8.87, 21.4], [0.62, 3.9, 21.86], [-5.41, 6.48, 21.94], [-1.25, 2.54, 22.79], [-5.12, 5.13, 22.93], [-1.13, 4.63, 23.68], [-3.71, 5.65, 23.73], [-5.04, 7.94, 24.3], [0.35, 2.56, 24.09], [-4.84, 10.03, 25.03], [1.57, 2.5, 25.2], [1.76, 3.95, 26.1], [-6.98, 6.21, 26.04], [-1.33, 1.1, 7.55], [-3.43, 9.22, 7.55], [0.45, 5.17, 8.64], [-3.58, 7.74, 8.39], [-2.61, 2.28, 9.35], [-2.18, 8.03, 9.37], [-1.0, 5.58, 10.01], [-3.78, 4.74, 10.01], [-4.04, 2.58, 10.86], [-8.07, 5.16, 10.91], [-2.58, 6.55, 11.84], [-2.19, 3.75, 11.83], [-5.05, 3.74, 12.37], [0.27, 6.57, 12.37], [-1.2, 2.58, 13.29], [0.45, 5.16, 13.29], [-6.6, 4.73, 14.22], [1.82, 5.58, 14.22], [-2.67, 3.0, 14.76], [-2.11, 7.31, 14.76], [3.29, 5.16, 15.69], [-0.75, 7.73, 15.69], [-4.23, 4.0, 16.62], [-0.55, 6.32, 16.62], [-1.0, 1.16, 17.16], [-3.78, 9.15, 17.16], [-5.23, 5.16, 18.09], [-1.2, 2.58, 18.09], [-2.56, 2.15, 19.01], [-2.22, 8.16, 19.01], [-1.02, 5.58, 19.56], [-3.76, 4.73, 19.56], [-0.75, 7.73, 20.48], [3.29, 5.16, 20.48], [-2.57, 6.59, 21.38], [-2.22, 3.7, 21.35], [-4.94, 3.68, 22.04], [0.17, 6.64, 22.12], [-3.61, 7.73, 22.81], [0.33, 5.14, 22.97], [-6.55, 4.59, 23.77], [1.8, 5.66, 23.83], [-2.39, 3.02, 25.93], [-2.66, 7.26, 25.93], [-2.51, 5.13, 25.68], [-0.88, 7.71, 26.27], [-4.49, 4.36, 26.02], [-0.56, 5.91, 26.03], [-0.9, 7.7, 48.45], [-3.06, 7.27, 48.47], [-3.06, 7.27, 46.25], [-0.9, 7.7, 46.27], [-0.9, 7.7, 44.02], [-3.06, 7.27, 44.02], [-3.06, 7.27, 41.75], [-0.9, 7.7, 41.75], [-0.9, 7.7, 39.47], [-3.06, 7.27, 39.47], [-3.06, 7.27, 37.2], [-0.9, 7.7, 37.2], [-0.9, 7.7, 34.92], [-3.06, 7.27, 34.92], [-3.06, 7.26, 32.65], [-0.9, 7.7, 32.65], [-0.89, 7.7, 30.4], [-3.04, 7.27, 30.38], [-3.19, 7.31, 28.04], [-0.89, 7.71, 28.02], [1.8, 5.98, 48.45], [-0.37, 5.55, 48.47], [-0.37, 5.55, 46.25], [1.8, 5.98, 46.27], [1.8, 5.98, 44.02], [-0.37, 5.55, 44.02], [-0.37, 5.55, 41.75], [1.8, 5.98, 41.75], [1.8, 5.98, 39.47], [-0.37, 5.55, 39.47], [-0.37, 5.55, 37.2], [1.8, 5.98, 37.2], [1.8, 5.98, 34.92], [-0.37, 5.55, 34.92], [-0.38, 5.55, 32.65], [1.79, 5.98, 32.68], [1.78, 5.99, 30.41], [-0.38, 5.57, 30.39], [-0.28, 5.45, 28.04], [1.83, 5.98, 28.25], [-3.59, 9.42, 48.45], [2.32, 3.83, 48.47], [2.32, 3.83, 46.25], [-3.59, 9.42, 46.27], [-3.59, 9.42, 44.02], [2.32, 3.83, 44.02], [2.32, 3.83, 41.75], [-3.59, 9.42, 41.75], [-3.59, 9.42, 39.47], [2.32, 3.83, 39.47], [2.32, 3.83, 37.2], [-3.59, 9.42, 37.2], [-3.59, 9.42, 34.92], [2.32, 3.83, 34.92], [2.32, 3.83, 32.66], [-3.58, 9.41, 32.68], [-3.57, 9.41, 30.4], [2.31, 3.83, 30.45], [2.31, 3.84, 28.23], [-3.63, 9.42, 28.22], [-2.54, 5.12, 48.45], [-4.71, 4.69, 48.47], [-4.71, 4.69, 46.25], [-2.54, 5.12, 46.27], [-2.54, 5.12, 44.02], [-4.71, 4.69, 44.02], [-4.71, 4.69, 41.75], [-2.54, 5.12, 41.75], [-2.54, 5.12, 39.47], [-4.71, 4.69, 39.47], [-4.71, 4.69, 37.2], [-2.54, 5.12, 37.2], [-2.54, 5.12, 34.92], [-4.71, 4.69, 34.92], [-4.7, 4.69, 32.65], [-2.54, 5.12, 32.67], [-2.54, 5.12, 30.3], [-4.7, 4.68, 30.37], [-4.79, 4.8, 28.03], [-2.54, 5.13, 28.05], [0.15, 3.4, 48.45], [-2.02, 2.97, 48.47], [-2.02, 2.97, 46.25], [0.15, 3.4, 46.27], [0.15, 3.4, 44.02], [-2.02, 2.97, 44.02], [-2.02, 2.97, 41.75], [0.15, 3.4, 41.75], [0.15, 3.4, 39.47], [-2.02, 2.97, 39.47], [-2.02, 2.97, 37.2], [0.15, 3.4, 37.2], [0.15, 3.4, 34.92], [-2.02, 2.97, 34.92], [-2.02, 2.98, 32.65], [0.14, 3.41, 32.68], [0.14, 3.4, 30.43], [-2.04, 2.98, 30.39], [-1.89, 2.93, 28.05], [0.14, 3.37, 28.27], [-5.23, 6.84, 48.45], [0.67, 1.25, 48.47], [0.67, 1.25, 46.25], [-5.23, 6.84, 46.27], [-5.23, 6.84, 44.02], [0.67, 1.25, 44.02], [0.67, 1.25, 41.75], [-5.23, 6.84, 41.75], [-5.23, 6.84, 39.47], [0.67, 1.25, 39.47], [0.67, 1.25, 37.2], [-5.23, 6.84, 37.2], [-5.23, 6.84, 34.92], [0.67, 1.25, 34.92], [0.67, 1.25, 32.66], [-5.22, 6.83, 32.68], [-5.23, 6.84, 30.42], [0.68, 1.25, 30.44], [0.67, 1.24, 28.2], [-5.23, 6.87, 28.24]], "largest_force_eV_per_A": 0.028}, "notes_on_the_results": {"warnings": ["The slab of ScN carries a field, by which its levels are put 0.20 eV higher at the interface than in its middle. The values are less sure for that.", "In r²SCAN's narrower gaps the two crystals' bands overlap, so charge that passes between them may make the offsets too small.", "The joined cell has rearranged, moving an atom of O in ScVO₄ by 1.7 Å, and another search could end elsewhere."]}, "run_times": ["structure search with the learned potential PET-MAD and D3 (216 atoms): 604 s on 16 vCPUs (AMD EPYC).", "r²SCAN+rVV10 potentials and edges of a bulk crystal in our DFT code, 2 runs (2 to 12 atoms): 3 to 7 s each on 16 vCPUs (AMD EPYC).", "HSE06 band edges of a bulk crystal in our DFT code, 2 runs (2 to 12 atoms): 4 to 10 s each on 16 vCPUs (AMD EPYC).", "r²SCAN+rVV10 relaxation of a slab in our DFT code, 3 runs (96 to 216 atoms): 67 to 720 s each on 16 vCPUs (AMD EPYC, Intel Xeon).", "r²SCAN+rVV10 single point of a slab in our DFT code, 3 runs (96 to 216 atoms): 32 to 328 s each on 16 vCPUs (AMD EPYC, Intel Xeon)."]}